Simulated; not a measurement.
{"formula": "RbSe6", "space_group": "C2/c", "property": "orbital make-up of the electronic states", "method": {"name": "r²SCAN+rVV10, with Löwdin's projections of the states", "program": "our DFT code", "known_error": "In our tests on 61 crystals, our DFT code and VASP agreed within 0.05 eV on a centre and 1 point on a share nine times in ten, but another choice of orbitals often changes a share by 10 to 60% of itself, and typically moves a centre by 0.1 eV, or by 0.3 for an early metal's d and 0.7 for a metal's p."}, "notes": ["Our DFT code projects the states on free atoms' orbitals, made orthogonal by Löwdin's method, and our own script averages over energy, so counts and shares are approximate.", "A shell's centre is the mean energy of the middle 80% of its filled states, over all its element's atoms, and its marks are the means around their 10% and 90% points. Its count includes its share of the bonds, so a formally empty shell has one too.", "Energies are from the Fermi level, and states are counted down to −17 eV. A shell may have gaps between its marks, so its centre is a mean and needn't be a level. Weight in a distant band can pull a mark far out, and the centre too.", "Densities of states are of both spins, and are converged to about 5%, except beside narrow peaks and in dips. Those at the Fermi level are averaged over about 0.1 eV, so beside a steep edge they take in its tail.", "The empty d shell of Rb isn't projected on, though those of Ca, Sr and Ba are. So the other atoms' figures take in part of that weight, and can read up to about a fifth higher than they would beside one of those three.", "The rest of the states lies in shells that aren't named, such as most elements' outer s, or in no orbital, as between the atoms. Most metals' empty p shells aren't projected on, so their neighbours' counts and shares take in part of that weight.", "These states are calculated without spin–orbit coupling, which would split Rb 4p and Se 4p."], "structure": {"cell": {"a": 10.562, "b": 7.043, "c": 11.193, "beta": 105.19}, "sites": [["Rb", "4e", 0, 0.1768, 0.25], ["Se", "8f", 0.0973, 0.198, 0.5844], ["Se", "8f", 0.1898, 0.5025, 0.6115], ["Se", "8f", 0.2274, 0.4811, 0.8737]], "relaxed_in": "r²SCAN+rVV10", "starting_structure": "a guess, made by putting other elements into another crystal's structure, and relaxing or resizing it with learned potentials"}, "values": {"filled_shells": {"Rb 4p": {"electrons_per_atom": 6.0, "centre_eV": -11.22, "lower_mark_eV": -11.5, "upper_mark_eV": -11.0}, "Se 4p": {"electrons_per_atom": 4.2, "centre_eV": -3.63, "lower_mark_eV": -7.4, "upper_mark_eV": -1.4}}, "states_at_the_fermi_level_per_eV_per_atom": 0.12, "mean_states_per_eV_per_atom_in_ranges_from_the_fermi_level": {"−1.5 to 0 eV": 0.31, "−0.3 to 0 eV": 0.12, "0 to 0.3 eV": 0.12, "0 to 1.5 eV": 0.34}, "shares_at_the_fermi_level_percent": {"Se 4p": 92, "the rest": 8}, "states_at_the_fermi_level_per_eV_per_atom_of_its_element": {"Se 4p": 0.13}}, "ground_state": {"method": "r²SCAN+rVV10", "program": "our DFT code", "energy_above_hull_meV_per_atom": 20, "magnetic_order": "none"}, "notes_on_the_results": {"notes": ["Within 1.5 eV of the Fermi level the density of states, per eV and atom and averaged over about 0.1 eV, is highest (0.93) at −1.30 eV. Within 1.5 eV of the Fermi level it is lowest (0.081) at −0.95 eV."]}, "run_times": {"this_property": ["Our DFT code, r²SCAN+rVV10 single point with density of states (14 atoms, 144 k-points, 864-point k-mesh for the density of states): 1.8 min on 16 vCPUs (Intel Xeon)."]}}